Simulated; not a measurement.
{"material": "Fm-3m Al(100) on P4₂/mnm GeO₂(100)", "family": "metals on semiconductors and insulators", "design": {"substrate": "GeO2", "film": "Al", "fit": 1}, "method": "One abrupt interface between two stoichiometric slabs in vacuum, at 0 K, with the film strained to the substrate. Indices are on the axes of each space group's standard setting. Each crystal was relaxed beforehand in r²SCAN+rVV10 in VASP. The learned potential PET-MAD ranked its faces and endings, and with D3 chose the arrangement, and but for magnetic metals and some other magnets set the film's thinning and inner displacements and each slab's far face, which DFT holds as they are. r²SCAN+rVV10 in our DFT code (PAW, 480 eV, dipole correction) relaxed up to 6 Å on each side of the interface, and the same atoms of each slab alone, for up to three pairs of endings. The values are those of the pair with the highest work of separation less the cost of its two cuts, which is the potential's less what the bare slabs gain in DFT. Band edges are those of the unstrained bulk crystals in HSE06, plus any spin–orbit shift from r²SCAN in VASP, lined up by the atoms' potentials in each slab's middle, and followed to the interface along any field there.", "check_against_measurements": {"summary": "The barriers were compared with published measurements on 249 pairs, whatever face was measured and with a pair's two barriers related by its measured gap, and were 0.45 eV off for electrons and 0.53 for holes (root mean square), with the largest misses on wide gaps. Their differences between two substrates under one metal beat predicting none, though for electrons only narrowly without the gaps of over 5 eV, but those between two metals on one substrate didn't: they were 0.44 eV off against 0.38, though 70% of those measured at 0.2 eV or more had the right sign. The works were compared with those of 62 pairs, mostly from liquid drops on ceramics or glass and then raised by 28% (the median by which the solid metals' calculated surface energies exceed their liquids' measured surface tensions), and were 0.76 J/m² too high on average, most of all on nitrides, SiC and diamond, and their differences were worse than predicting none (1.04 against 0.54 J/m²). The dipole is unchecked. Where two metals' barriers were calculated to differ by 0.65 eV or more, the measured difference was typically a third of that, so a ranking of metals is the calculation's, and may not hold in real contacts. The 25 electron barriers that were calculated at 0.6 eV or less, with 1.5 eV or more for holes, were 0.5 eV too low on average. About a fifth of the library was added after this comparison: most of its magnets, ordered alloys and semimetals, every crystal of over 24 atoms, and those with Pr, Nd or a noble gas. Eleven electron barriers with those metals, seven of them Cr's, were then 0.77 eV off, or 0.43 without Cr on BN, which was 2.2 eV too low. Three more were stopped unfinished.", "properties": {"electron barrier": {"bar": "missed, with an error in a change of substrate of 0.63 eV, against a bar of 0.40 and 1.31 for predicting no change", "least_change_taken_as_resolved": "0.65 eV"}, "hole barrier": {"bar": "missed, with an error in a change of substrate of 0.80 eV, against a bar of 0.40 and 1.71 for predicting no change", "least_change_taken_as_resolved": "0.8 eV"}}, "failed": {"a barrier's change between two metals on one substrate": "an error of 0.44 eV, against a bar of 0.40 and 0.38 for predicting no change", "work of separation": "an error in a change of 1.04 J/m², against a bar of 0.45 and 0.54 for predicting no change"}}, "warnings": ["Nothing tests how far the two crystals would react in time, or whether this interface could be grown. Other faces, endings or oxygen contents can give very different values."], "caution": "Some of these results are doubtful; see the notes after them.", "substrate": {"formula": "GeO2", "space_group": "P4_2/mnm", "lattice_lengths_A": [4.4, 4.4, 2.875], "face": "(100)", "cells_in_the_ending": 1, "outer_planes_before_relaxing": "O, Ge at 0.9 Å, O at 1.7 Å, O at 2.2 Å", "on_the_relaxed_bare_face": "each element's outermost atom lies at a depth of 0.0 Å for O and 1.0 Å for Ge", "hse06_gap_eV": 3.75, "r2scan_rvv10_gap_without_spin_orbit_coupling_eV": 2.51, "spin_orbit_coupling_included": true, "bare_ionisation_energy_eV": 9.57, "bare_electron_affinity_eV": 5.82}, "film": {"formula": "Al", "space_group": "Fm-3m", "lattice_lengths_A": [3.978, 3.978, 3.978], "face": "(100)", "cells_in_the_ending": 1, "outer_planes_before_relaxing": "Al, Al at 2.0 Å", "note": "The lattice lengths are the unstrained crystal's, and the bare levels the strained film's.", "bare_work_function_eV": 4.48}, "fit": "3 cells of Al(100) on 2 of GeO₂(100), with [011] along [001], in 25.3 Å² and 66 atoms; the film is strained by +4.3% and +2.2% in the plane and −3.1% along its normal", "values": {"electron_barrier_eV": -0.12, "hole_barrier_eV": 3.87, "work_of_separation_J_per_m2": 3.13, "shortest_distance_across_A": 1.72, "interface_dipole_eV": -1.23}, "standard_errors": {"electron_barrier_eV": 0.2, "hole_barrier_eV": 0.2, "interface_dipole_eV": 0.2}, "definitions": {"electron_barrier_eV": "The substrate's conduction edge less the Fermi level.", "hole_barrier_eV": "The Fermi level less the substrate's valence edge.", "work_of_separation_J_per_m2": "The energy to part the interface into two relaxed slabs, with the film still strained.", "shortest_distance_across_A": "The shortest distance between an atom of the substrate and one of the film.", "interface_dipole_eV": "How far joining raises the film's levels against the substrate's, from where a common vacuum level puts them.", "standard_errors": "Rough allowances for tied endings, a field in a slab, charge in r²SCAN's bands or a semimetal's gap on the k-mesh. They aren't statistical, and leave out the method's own error."}, "search": ["the learned potential PET-MAD, with D3's dispersion, relaxed 32 placings, and has a work of separation of 3.24 J/m² for this one", "GeO₂ ends, before relaxing and in one cell of its face, in O, Ge at 0.9 Å, O at 1.7 Å, O at 2.2 Å"], "other_endings": [], "bonding": "shortest distance across 1.72 Å (Al–O, the film's atom first); contacts within 1.17 times their covalent radii and 0.7 Å of both atoms' shortest: Al–O 19.8 per nm² at 1.72–1.91 Å", "structure": {"cell_A": [[2.875, 0.0, 0.0], [0.0, 8.799, 0.0], [0.0, 0.0, 43.2]], "symbols": "O Ge O O Ge O O Ge O O Ge O O Ge O O Ge O O Ge O O Ge O O Ge O O Ge O O Ge O O Ge O O Ge O O Ge O O Ge O O Ge O Al Al Al Al Al Al Al Al Al Al Al Al Al Al Al Al Al Al", "substrate_atoms": 48, "positions_from_the_learned_potential_A": [[2.87, 1.6, 7.06], [1.44, 2.12, 8.03], [0.0, 3.2, 8.8], [1.44, 0.92, 9.41], [0.0, 0.0, 10.23], [1.44, 3.54, 11.07], [2.88, 1.34, 11.58], [1.44, 2.2, 12.43], [0.0, 3.06, 13.29], [1.44, 0.86, 13.78], [0.0, 0.0, 14.63], [1.44, 3.54, 15.49], [0.0, 1.34, 15.97], [1.44, 2.2, 16.83], [0.0, 3.06, 17.69], [1.44, 0.86, 18.17], [0.0, 0.0, 19.03], [1.44, 3.56, 19.92], [2.87, 1.35, 20.41], [1.43, 2.22, 21.22], [2.87, 3.04, 22.15], [1.43, 0.85, 22.61], [2.87, 0.0, 23.4], [1.21, 2.05, 25.12], [2.87, 6.0, 7.06], [1.44, 6.52, 8.03], [0.0, 7.6, 8.8], [1.44, 5.32, 9.41], [0.0, 4.4, 10.23], [1.44, 7.94, 11.07], [2.88, 5.74, 11.58], [1.44, 6.6, 12.43], [0.0, 7.46, 13.29], [1.44, 5.26, 13.78], [0.0, 4.4, 14.63], [1.44, 7.94, 15.49], [0.0, 5.74, 15.97], [1.44, 6.6, 16.83], [0.0, 7.46, 17.69], [1.44, 5.26, 18.17], [0.0, 4.4, 19.03], [1.44, 7.96, 19.92], [0.0, 5.74, 20.39], [1.44, 6.6, 21.21], [0.0, 7.44, 22.12], [1.44, 5.29, 22.62], [0.01, 4.42, 23.47], [1.28, 6.68, 25.51], [2.68, 3.28, 36.14], [1.24, 4.75, 34.17], [2.68, 3.29, 32.21], [1.24, 4.72, 30.29], [2.67, 3.27, 28.35], [1.24, 5.05, 26.45], [2.68, 0.35, 36.14], [1.24, 1.82, 34.17], [2.68, 0.35, 32.21], [1.24, 1.79, 30.22], [2.68, 0.31, 28.22], [2.64, 1.98, 26.04], [2.68, 6.22, 36.14], [1.24, 7.69, 34.17], [2.68, 6.22, 32.21], [1.24, 7.75, 30.27], [2.69, 6.24, 28.5], [2.72, 7.69, 25.89]], "relaxed_positions_A": [[2.87, 1.6, 7.06], [1.44, 2.12, 8.03], [0.0, 3.2, 8.8], [1.44, 0.92, 9.41], [0.0, 0.0, 10.23], [1.44, 3.54, 11.07], [2.88, 1.34, 11.58], [1.44, 2.2, 12.43], [0.0, 3.06, 13.29], [1.44, 0.86, 13.78], [0.0, 0.0, 14.63], [1.44, 3.54, 15.49], [0.0, 1.34, 15.97], [1.44, 2.2, 16.83], [0.0, 3.06, 17.69], [1.44, 0.86, 18.17], [0.0, 0.0, 19.03], [1.44, 3.54, 19.89], [2.87, 1.33, 20.39], [1.43, 2.21, 21.23], [2.87, 3.04, 22.1], [1.43, 0.86, 22.61], [2.87, 0.02, 23.44], [1.18, 2.03, 25.14], [2.87, 6.0, 7.06], [1.44, 6.52, 8.03], [0.0, 7.6, 8.8], [1.44, 5.32, 9.41], [0.0, 4.4, 10.23], [1.44, 7.94, 11.07], [2.88, 5.74, 11.58], [1.44, 6.6, 12.43], [0.0, 7.46, 13.29], [1.44, 5.26, 13.78], [0.0, 4.4, 14.63], [1.44, 7.94, 15.49], [0.0, 5.74, 15.97], [1.44, 6.6, 16.83], [0.0, 7.46, 17.69], [1.44, 5.26, 18.17], [0.0, 4.4, 19.03], [1.44, 7.94, 19.88], [-0.0, 5.73, 20.38], [1.44, 6.6, 21.22], [-0.0, 7.46, 22.09], [1.43, 5.3, 22.61], [-0.01, 4.42, 23.47], [1.32, 6.68, 25.49], [2.72, 3.38, 36.14], [1.28, 4.85, 34.17], [2.72, 3.38, 32.21], [1.29, 4.82, 30.26], [2.72, 3.37, 28.39], [1.3, 5.14, 26.62], [2.72, 0.45, 36.14], [1.28, 1.92, 34.17], [2.72, 0.45, 32.21], [1.28, 1.88, 30.21], [2.71, 0.42, 28.23], [2.62, 2.19, 26.07], [2.72, 6.31, 36.14], [1.28, 7.78, 34.17], [2.72, 6.32, 32.21], [1.28, 7.84, 30.27], [2.73, 6.37, 28.56], [2.76, 7.63, 26.03]], "largest_force_eV_per_A": 0.061}, "notes_on_the_results": {"known_limit": "Against measurements of liquid metals on crystals with a gap, this method's works of separation did worse than predicting no change. They are those of ideal, clean faces, and can be many times the measured ones, above all on diamond, SiC and nitrides. ", "warnings": ["The Fermi level has reached r²SCAN's own conduction band, whose carriers hold it back, so the barriers are less sure. The edges are read just behind the relaxed atoms.", "A negative barrier's size isn't reliable, since the edges were corrected after the charge had settled, and the k-mesh misses the band's extremum. It means that there is little or no barrier, and that the other is about the gap.", "The joined cell has rearranged, moving an atom of O in GeO₂ by 1.8 Å and an atom of Al in Al by 1.6 Å, and another search could end elsewhere.", "The crystals have begun to react or mix, and the values include that. These atoms have lost at least half of their shortest bonds to their own crystal, and are bonded to the other: 2 O of GeO₂ (from Ge to Al)."]}, "run_times": ["structure search with the learned potential PET-MAD and D3 (66 atoms): 183 s on 16 vCPUs (AMD EPYC).", "r²SCAN+rVV10 potentials and edges of a bulk crystal in our DFT code (6 atoms): 4 s on 16 vCPUs (AMD EPYC).", "HSE06 band edges of a bulk crystal in our DFT code (6 atoms): 5 s on 16 vCPUs (AMD EPYC).", "r²SCAN+rVV10 relaxation of a slab in our DFT code, 3 runs (18 to 66 atoms): 32 to 205 s each on 16 vCPUs (AMD EPYC).", "r²SCAN+rVV10 single point of a slab in our DFT code, 3 runs (18 to 66 atoms): 8 to 101 s each on 16 vCPUs (AMD EPYC)."]}